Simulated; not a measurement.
{"series": "Thermal ALD on IrSi(011) from Ir(EtCp)(cod)", "what_changes": "the co-reactant", "about": "These values are gathered from the members' own records, and the series may have further members that aren't given here. A pair of members is compared in the methods that have both. The methods disagree on it if two put it in opposite orders, each by more than any stated margin, and it's otherwise too close to tell if one is within that margin. Signs are counted likewise. A percentage is null where the mean size is within the margin. Agreement between methods doesn't show that they're right.", "quantities": [{"quantity": "the width of the film's window of self-limited growth up to 400 °C, in K (25 for each temperature in it)", "methods_and_checks": ["Our own mean-field simulations of thermal ALD on one face of the film, every 25 °C from 50 to 650 °C, with rate constants from plane-wave DFT: rev-vdW-DF2's structures and vibrations, and each functional's single points. Doses are 10 Pa of the precursor for 2 s and 100 Pa of each co-reactant for 10 s. optB88-vdW is close kin to rev-vdW-DF2, and RPBE has no dispersion, which can give a molecule a false barrier to landing. The model has only the film's own surface and buries free carbon only where a quantity says so, so it can miss the decomposition that ends a real window. It assumes that by-products never return, so that an uphill cycle can run, that a dose of Si or B limits itself, and that just one layer of a compound film can react in a cycle, and mixes freely. It also assumes that H and a co-reactant's own species don't crowd the precursor's, though in DFT's layers they do. Many windows rest on that, so a note gives rev-vdW-DF2's value with shared crowding where it differs. Each cycle has its own list of steps, whose choice can change a carbon-bearing precursor's growth hundreds of times, and decide whether there is any. A full layer can jam, since a step's products need their whole size in it, which can give a false lack of growth. Growth can be very sensitive to those sizes: making one residue 7% smaller cut one cycle's a hundredfold, and giving fragments that differ only in H their own sizes, in place of one, moved some onsets by over 200 K, in several functionals alike. Growth counts as the film's where it's near its composition, the precursor doesn't go on depositing with its residues, and no one foreign solid stays favoured, with over one atom a nm² of its foreign elements on the face, through all the doses (in unlimited growth, the precursor's) of the last cycle, or of most of the last ones where they swing. One usually is after some dose, so a real film may be impure. Growth doesn't count as self-limited where a longer dose of the precursor, or of a co-reactant with Al or Zn, was found to raise the deposit steeply, to several layers. All four functionals put every checked deposition from a halide, a carbonyl or RuO4 too far uphill, by about half of its enthalpy's mean size, so a lack of growth, or etching, may be false even where they agree. This model missed our pass mark against published processes (70% of each outcome right, and temperatures within 50 K, better than guessing their median and 75% in order). So did an earlier version, whose cases guided its changes. It ran at its own doses, on flat faces, and is fitted to no case, but wasn't built blind to any. Growth counted, self-limited or not, at any temperature that the paper tried, unless one foreign solid stayed favoured. The figures are rev-vdW-DF2's. Its new cases are too few for a pass. Of 6 processes that grew the metal, it grew it in 3, but all of those are just old cases with one more dose. In 6 that grew an oxide or a nitride, it grew no metal, but nothing else either. For 7 precursors, its temperatures of decomposition were a mean 219 K from the published ones (42% of the absolute temperature; +162 K with its sign), or 120 K (23%; +40 K) if their carbon can become graphite, against 85 K for guessing their median. Many of the published ones are only upper bounds, and one is disputed. On the old cases, which are no test of the changes, it grew the metal in 19 of the 24 that did (RPBE in 4, and rev-vdW-DF2 in 2 if every adsorbate crowds every other), and wrongly in 3 of the 11 that didn't. It was off by 78 K (16%; +58 K) in 18 lowest reported temperatures of growth, against 47 K for guessing, and by 267 K (50%; +255 K) in 8 of decomposition, or 126 K (24%; +37 K) with graphite, against 86 K. Temperatures outside 50 to 650 °C count as those ends, and without graphite 9 of the 15 precursors didn't decompose below 650 °C. Most of the processes that grew the metal burn the ligands of Ru, Rh or Ir, and none confirms the model's growth from a chloride, or of a silicide or an aluminide. The model also missed our pass mark on published processes for Co, Cu, Ni, Pt, W and four nitrides, with no silicide or aluminide among them. They were listed beforehand, but the model was then changed after runs on closely related cycles, and a few weren't calculated. In rev-vdW-DF2 it grew the metal in 13 of 15 that did (7 if every adsorbate crowds every other, and 4 in RPBE), though two of those were only a Cu precursor's own decomposition. The count stayed at 13 until more of nitrogen's steps were added, which made it 14, but that came after these results had been seen, so the gain is no test. It grew the metal in just 2 of 12 more that had been set aside as poorer tests. It grew a conducting nitride in 2 of 10 that did, and only from 450 °C. Of 28 that gave an oxide, another nitride or nothing, it wrongly grew the conductor in 11 (4 with that crowding), and nothing in 14. With O₂ or O₃ as the only co-reactant, all 12 processes of Co, Cu, Ni and W really gave oxides, but it gave the metal in 7. It was off by a mean 122 K (23% of the absolute temperature; +89 K with its sign) in 11 lowest reported temperatures of growth, most of all on the nitrides, against 79 K for guessing their median. In 11 temperatures of decomposition, many only bounds and none on Cu or Ni, it was off by 264 K (51%; +264 K), or 135 K (26%; +84 K) with graphite, against 66 K. Those figures count as 650 °C the 2 that didn't grow below that, and the 7 that didn't decompose (1 with graphite)."], "members": [{"member": "Si2Cl6 and then H2", "note": "Any metal from the precursor by itself grows at this compound face's rates, though it would soon cover the face, so such growth may be false. The precursor's carbon has no sink in the model's main runs, so any that stays shuts the face, and limits the growth by assumption. A lack of deposition by the precursor alone, or a window's upper end, is therefore no sign that it's stable. In the other limit, if its carbon can also become graphite with no barrier, which may be too easy, the precursor alone first goes on depositing at 500 °C in rev-vdW-DF2. Only bare C atoms and chains become graphite, so any other fragments can jam the face, and delay that by over 100 K.", "rev-vdW-DF2": 0.0, "r²SCAN+rVV10": 0.0, "optB88-vdW": 0.0, "RPBE": 0.0}, {"member": "Si2H6", "note": "Any metal from the precursor by itself grows at this compound face's rates, though it would soon cover the face, so such growth may be false. The precursor's carbon has no sink in the model's main runs, so any that stays shuts the face, and limits the growth by assumption. A lack of deposition by the precursor alone, or a window's upper end, is therefore no sign that it's stable. In the other limit, if its carbon can also become graphite with no barrier, which may be too easy, the precursor alone first goes on depositing at 500 °C in rev-vdW-DF2. Only bare C atoms and chains become graphite, so any other fragments can jam the face, and delay that by over 100 K. Growth counts as self-limited at 600 to 625 °C in optB88-vdW, though it's unlimited at a lower temperature. Only thresholds tell the two apart, so it may still rise in step with the dose.", "rev-vdW-DF2": 0.0, "r²SCAN+rVV10": 0.0, "optB88-vdW": 0.0, "RPBE": 0.0}, {"member": "Si3H8", "note": "Any metal from the precursor by itself grows at this compound face's rates, though it would soon cover the face, so such growth may be false. The precursor's carbon has no sink in the model's main runs, so any that stays shuts the face, and limits the growth by assumption. A lack of deposition by the precursor alone, or a window's upper end, is therefore no sign that it's stable. In the other limit, if its carbon can also become graphite with no barrier, which may be too easy, the precursor alone first goes on depositing at 500 °C in rev-vdW-DF2. Only bare C atoms and chains become graphite, so any other fragments can jam the face, and delay that by over 100 K. Growth counts as self-limited at 600 to 625 °C in optB88-vdW, though it's unlimited at a lower temperature. Only thresholds tell the two apart, so it may still rise in step with the dose.", "rev-vdW-DF2": 0.0, "r²SCAN+rVV10": 0.0, "optB88-vdW": 0.0, "RPBE": 0.0}, {"member": "SiCl4 and then H2", "note": "Any metal from the precursor by itself grows at this compound face's rates, though it would soon cover the face, so such growth may be false. The precursor's carbon has no sink in the model's main runs, so any that stays shuts the face, and limits the growth by assumption. A lack of deposition by the precursor alone, or a window's upper end, is therefore no sign that it's stable. In the other limit, if its carbon can also become graphite with no barrier, which may be too easy, the precursor alone first goes on depositing at 500 °C in rev-vdW-DF2. Only bare C atoms and chains become graphite, so any other fragments can jam the face, and delay that by over 100 K.", "rev-vdW-DF2": 0.0, "r²SCAN+rVV10": 0.0, "optB88-vdW": 0.0, "RPBE": 0.0}, {"member": "SiH2Cl2", "note": "Any metal from the precursor by itself grows at this compound face's rates, though it would soon cover the face, so such growth may be false. The precursor's carbon has no sink in the model's main runs, so any that stays shuts the face, and limits the growth by assumption. A lack of deposition by the precursor alone, or a window's upper end, is therefore no sign that it's stable. In the other limit, if its carbon can also become graphite with no barrier, which may be too easy, the precursor alone first goes on depositing at 500 °C in rev-vdW-DF2. Only bare C atoms and chains become graphite, so any other fragments can jam the face, and delay that by over 100 K. Growth counts as self-limited at 600 to 650 °C in optB88-vdW, though it's unlimited at a lower temperature. Only thresholds tell the two apart, so it may still rise in step with the dose.", "rev-vdW-DF2": 0.0, "r²SCAN+rVV10": 0.0, "optB88-vdW": 0.0, "RPBE": 0.0}, {"member": "SiH2I2", "note": "Any metal from the precursor by itself grows at this compound face's rates, though it would soon cover the face, so such growth may be false. The precursor's carbon has no sink in the model's main runs, so any that stays shuts the face, and limits the growth by assumption. A lack of deposition by the precursor alone, or a window's upper end, is therefore no sign that it's stable. In the other limit, if its carbon can also become graphite with no barrier, which may be too easy, the precursor alone first goes on depositing at 500 °C in rev-vdW-DF2. Only bare C atoms and chains become graphite, so any other fragments can jam the face, and delay that by over 100 K. Growth counts as self-limited at 600 to 650 °C in optB88-vdW, though it's unlimited at a lower temperature. Only thresholds tell the two apart, so it may still rise in step with the dose.", "rev-vdW-DF2": 0.0, "r²SCAN+rVV10": 0.0, "optB88-vdW": 0.0, "RPBE": 0.0}, {"member": "SiH3CH3", "note": "Any metal from the precursor by itself grows at this compound face's rates, though it would soon cover the face, so such growth may be false. At 600 °C in optB88-vdW the deposit rises in step with the precursor's dose, though the precursor alone deposits almost nothing. That run has only the shared steps, and may crowd the precursor's own O, N or Si differently, so either result may be false. The precursor's carbon has no sink in the model's main runs, so any that stays shuts the face, and limits the growth by assumption. A lack of deposition by the precursor alone, or a window's upper end, is therefore no sign that it's stable. In the other limit, if its carbon can also become graphite with no barrier, which may be too easy, the precursor alone first goes on depositing at 500 °C in rev-vdW-DF2. Only bare C atoms and chains become graphite, so any other fragments can jam the face, and delay that by over 100 K.", "rev-vdW-DF2": 0.0, "r²SCAN+rVV10": 0.0, "optB88-vdW": 0.0, "RPBE": 0.0}, {"member": "SiH3Cl", "note": "Any metal from the precursor by itself grows at this compound face's rates, though it would soon cover the face, so such growth may be false. The precursor's carbon has no sink in the model's main runs, so any that stays shuts the face, and limits the growth by assumption. A lack of deposition by the precursor alone, or a window's upper end, is therefore no sign that it's stable. In the other limit, if its carbon can also become graphite with no barrier, which may be too easy, the precursor alone first goes on depositing at 500 °C in rev-vdW-DF2. Only bare C atoms and chains become graphite, so any other fragments can jam the face, and delay that by over 100 K. Growth counts as self-limited at 600 to 625 °C in optB88-vdW, though it's unlimited at a lower temperature. Only thresholds tell the two apart, so it may still rise in step with the dose.", "rev-vdW-DF2": 0.0, "r²SCAN+rVV10": 0.0, "optB88-vdW": 0.0, "RPBE": 0.0}, {"member": "SiH3N(CH3)2", "note": "Any metal from the precursor by itself grows at this compound face's rates, though it would soon cover the face, so such growth may be false. At 600 °C in optB88-vdW the deposit rises in step with the precursor's dose, though the precursor alone deposits almost nothing. That run has only the shared steps, and may crowd the precursor's own O, N or Si differently, so either result may be false. The precursor's carbon has no sink in the model's main runs, so any that stays shuts the face, and limits the growth by assumption. A lack of deposition by the precursor alone, or a window's upper end, is therefore no sign that it's stable. In the other limit, if its carbon can also become graphite with no barrier, which may be too easy, the precursor alone first goes on depositing at 500 °C in rev-vdW-DF2. Only bare C atoms and chains become graphite, so any other fragments can jam the face, and delay that by over 100 K.", "rev-vdW-DF2": 0.0, "r²SCAN+rVV10": 0.0, "optB88-vdW": 0.0, "RPBE": 0.0}, {"member": "SiH4", "note": "Any metal from the precursor by itself grows at this compound face's rates, though it would soon cover the face, so such growth may be false. The precursor's carbon has no sink in the model's main runs, so any that stays shuts the face, and limits the growth by assumption. A lack of deposition by the precursor alone, or a window's upper end, is therefore no sign that it's stable. In the other limit, if its carbon can also become graphite with no barrier, which may be too easy, the precursor alone first goes on depositing at 500 °C in rev-vdW-DF2. Only bare C atoms and chains become graphite, so any other fragments can jam the face, and delay that by over 100 K. Growth counts as self-limited at 600 to 625 °C in optB88-vdW, though it's unlimited at a lower temperature. Only thresholds tell the two apart, so it may still rise in step with the dose.", "rev-vdW-DF2": 0.0, "r²SCAN+rVV10": 0.0, "optB88-vdW": 0.0, "RPBE": 0.0}, {"member": "SiH4 and then H2", "note": "Any metal from the precursor by itself grows at this compound face's rates, though it would soon cover the face, so such growth may be false. The precursor's carbon has no sink in the model's main runs, so any that stays shuts the face, and limits the growth by assumption. A lack of deposition by the precursor alone, or a window's upper end, is therefore no sign that it's stable. In the other limit, if its carbon can also become graphite with no barrier, which may be too easy, the precursor alone first goes on depositing at 500 °C in rev-vdW-DF2. Only bare C atoms and chains become graphite, so any other fragments can jam the face, and delay that by over 100 K.", "rev-vdW-DF2": 0.0, "r²SCAN+rVV10": 0.0, "optB88-vdW": 0.0, "RPBE": 0.0}, {"member": "SiHCl3 and then H2", "note": "Any metal from the precursor by itself grows at this compound face's rates, though it would soon cover the face, so such growth may be false. The precursor's carbon has no sink in the model's main runs, so any that stays shuts the face, and limits the growth by assumption. A lack of deposition by the precursor alone, or a window's upper end, is therefore no sign that it's stable. In the other limit, if its carbon can also become graphite with no barrier, which may be too easy, the precursor alone first goes on depositing at 500 °C in rev-vdW-DF2. Only bare C atoms and chains become graphite, so any other fragments can jam the face, and delay that by over 100 K. In rev-vdW-DF2 at 350 °C a dose converts or removes nearly all of the main solid in the one layer within reach, so with a deeper reach it might go on.", "rev-vdW-DF2": 0.0, "r²SCAN+rVV10": 0.0, "optB88-vdW": 0.0, "RPBE": 0.0}], "agreement": {"margin": 25.0, "all methods but RPBE": {"on_each_member's_sign": {"agree": 0, "disagree": 0, "too_close_to_tell": 12}, "on_each_pair's_order": {"agree": 0, "disagree": 0, "too_close_to_tell": 66}}, "all methods": {"on_each_member's_sign": {"agree": 0, "disagree": 0, "too_close_to_tell": 12}, "on_each_pair's_order": {"agree": 0, "disagree": 0, "too_close_to_tell": 66}}, "r²SCAN+rVV10 against rev-vdW-DF2": {"on_each_member's_sign": {"agree": 0, "disagree": 0, "too_close_to_tell": 12}, "on_each_pair's_order": {"agree": 0, "disagree": 0, "too_close_to_tell": 66}, "mean_difference": 0.0, "mean_absolute_difference_as_percent_of_the_mean_size": null, "mean_absolute_difference_in_changes_between_members_as_percent_of_their_mean_size": null}, "optB88-vdW against rev-vdW-DF2": {"on_each_member's_sign": {"agree": 0, "disagree": 0, "too_close_to_tell": 12}, "on_each_pair's_order": {"agree": 0, "disagree": 0, "too_close_to_tell": 66}, "mean_difference": 0.0, "mean_absolute_difference_as_percent_of_the_mean_size": null, "mean_absolute_difference_in_changes_between_members_as_percent_of_their_mean_size": null}, "RPBE against rev-vdW-DF2": {"on_each_member's_sign": {"agree": 0, "disagree": 0, "too_close_to_tell": 12}, "on_each_pair's_order": {"agree": 0, "disagree": 0, "too_close_to_tell": 66}, "mean_difference": 0.0, "mean_absolute_difference_as_percent_of_the_mean_size": null, "mean_absolute_difference_in_changes_between_members_as_percent_of_their_mean_size": null}}}]}